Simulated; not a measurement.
{"formula": "Ra2CrN3", "space_group": "P-1", "property": "effective masses", "method": {"name": "r²SCAN without spin–orbit coupling or phonons, as the bare bands' conductivity masses, averaged over each edge's carriers at 300 K", "program": "The DFT code and BoltzTraP2 26.3.1"}, "notes": ["A carrier's mass is the harmonic mean over directions.", "The distance to the next band is the least at one k-point, among the states within 0.1 eV of the edge.", "Coordinates of k are in the reciprocal axes of the conventional cell.", "The remaining notes are on the crystal's structure and ground state.", "Rough estimates, from structures that learned potentials relaxed, put some other structures of this formula higher, and DFT didn't calculate them.", "Nearly all the compounds of Ra from which the hull is built are copies of like elements' compounds, so a missing competing phase is likelier than usual."], "caution": "Some of these results are doubtful; see the notes after them.", "structure": {"cell": {"a": 6.113, "b": 6.421, "c": 7.198, "alpha": 72.99, "beta": 67.4, "gamma": 63.96}, "sites": [["Ra", "2i", 0.0823, 0.1842, 0.1665], ["Ra", "2i", 0.3389, 0.5585, 0.3074], ["Cr", "2i", 0.3691, 0.0554, 0.6723], ["N", "2i", 0.1507, 0.3316, 0.7264], ["N", "2i", 0.3186, 0.9268, 0.4961], ["N", "2i", 0.4013, 0.8554, 0.886]], "relaxed_in": "r²SCAN", "starting_structure": "a guess, made by putting other elements into another crystal's structure, with its cell estimated from like compounds, by learned potentials and a fit to DFT's volumes"}, "values": {"electron_mass_mₑ": 1.2, "electron_masses_by_direction_mₑ": {"at 18° from c": 0.89, "at 13° from [1−10]": 1.2, "at 16° from [110]": 1.9}, "electron_density_of_states_mass_mₑ": 2.0, "effective_density_of_conduction_states_at_300_K_per_cm3": 7e+19, "conduction_bottom_at": "near k = (0.1, −0.25, 0.21)", "distance_to_the_next_conduction_band_eV": 0.43, "hole_mass_mₑ": 6.3, "hole_masses_by_direction_mₑ": {"at 19° from the normal to the ab plane": 3.0, "at 14° from [1−10]": 11, "at 15° from [111]": 21}, "hole_density_of_states_mass_mₑ": 9.0, "effective_density_of_valence_states_at_300_K_per_cm3": 6.8e+20, "valence_top_at": "zone-boundary point k = (0.5, 0, 0.5)", "distance_to_the_next_valence_band_eV": 1.16}, "ground_state": {"method": "r²SCAN", "program": "dft", "energy_above_hull_meV_per_atom": 0, "magnetic_order": "none"}, "notes_on_the_results": {"notes": ["The gap of these bands, 0.85 eV, is well under HSE06's with spin–orbit coupling, 1.76, but HSE06 can overstate the gaps of such compounds, so either may be the nearer.", "The remaining notes are on the crystal's structure and ground state.", "At its size, the gap in r²SCAN is typically 20 to 40% too narrow, by our tests, and can be under half the real one."], "on_the_method": {"known_error": "We have no test on bands as narrow as its holes', whose masses depend strongly on the functional, and whose real carriers often hop as small polarons."}}, "run_times": {"this_property": ["r²SCAN single point with band energies, 5 runs (12 atoms, 100 k-points): from 17 s (bands at 123 k-points) to 42 s (bands at 320 k-points) on 16 vCPUs (Intel Xeon), summing to 2.6 min.", "r²SCAN single point with band energies (12 atoms, 100 k-points, bands at 1 k-point): 57 s on 4 vCPUs (Intel Xeon).", "BoltzTraP2, band interpolation and Boltzmann transport (12 atoms, 3 bands, 642 irreducible k-points): 11 s on 4 vCPUs (AMD EPYC).", "Together these used 46 vCPU-minutes."]}}